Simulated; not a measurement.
{"formula": "Mg2Ni3Ge2", "space_group": "Pmma", "property": "Bader charges", "method": {"name": "r²SCAN, with Bader's analysis of the density", "program": "our DFT code", "known_error": "In our tests on over 100 crystals, our DFT code's and VASP's mean charges of an element differed by 0.01 e in the median, and by about 0.3 e at most, in perchlorates, where our DFT code's match a calculation with all the electrons."}, "notes": ["Sites are numbered by element in the order of the structure's list, and are given only where an element's atoms differ by 0.05 e or more.", "A Bader charge is not an oxidation state: in a salt it's usually smaller, and in an alloy it also counts how the atoms share the space.", "Our own script averages the atoms' charges, and gives any maximum of the density on a bond between two like atoms of a non-metal or metalloid to those atoms.", "Electrons between the atoms, as in an electride, count as an atom's unless the density has a maximum there."], "structure": {"cell": {"a": 8.466, "b": 3.899, "c": 6.276}, "sites": [["Mg", "2a", 0, 0, 0], ["Mg", "2f", 0.25, 0.5, 0.3781], ["Ni", "2e", 0.25, 0, 0.7247], ["Ni", "4j", 0.0576, 0.5, 0.6881], ["Ge", "2c", 0, 0, 0.5], ["Ge", "2f", 0.25, 0.5, 0.9564]], "relaxed_in": "r²SCAN", "starting_structure": "a guess, made by putting other elements into another crystal's structure, and relaxing or resizing it with learned potentials"}, "values": {"mean_charges_e": {"Mg": 1.6, "Ni": -0.6, "Ge": -0.71}, "charges_of_unlike_sites_e": {"Ni1": -0.45, "Ni2": -0.67, "Ge1": -0.46, "Ge2": -0.96}, "mean_basin_volumes_Å3": {"Mg": 6.1, "Ni": 15.4, "Ge": 22.6}}, "ground_state": {"method": "r²SCAN", "program": "our DFT code", "energy_above_hull_meV_per_atom": 36, "magnetic_order": "none"}, "run_times": {"this_property": ["Our DFT code, r²SCAN single point with Bader charges (14 atoms, 432 k-points): 22 s on 16 vCPUs (Intel Xeon)."]}}